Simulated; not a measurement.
{"series": "Reactions with N2H4 in the gas: protolysis, by its H–NH2NH, at a precursor's F", "what_changes": "the precursor, which may be a fragment of one or the product of its earlier exchanges, and may never have been made", "about": "These values are gathered from the members' own records, and the series may have further members that aren't given here. A pair of members is compared in the methods that have both. The methods disagree on it if two put it in opposite orders, each by more than any stated margin, and it's otherwise too close to tell if one is within that margin. Signs are counted likewise. A percentage is null where the mean size is within the margin. Agreement between methods doesn't show that they're right.", "quantities": [{"quantity": "the reaction's enthalpy at 298 K, in kJ/mol", "methods_and_checks": ["Single points in def2-TZVPD in PySCF, on ωB97X-D3(BJ) structures (or in a few cases ωB97X-V's) that the learned potential OrbMol-v2 proposed, with harmonic thermal terms. Each is one reaction of free molecules in the gas, which was listed by rule, and the pair may react faster in another way. Against measurements on small molecules, ωB97M-V missed three of our five marks. Its reaction enthalpies are off by 7 kJ/mol on average (8%) in 27 cases with no transition metal, which passed, and by 20 (24%) in 14 with one, which missed. Its 16 rates of abstraction are off threefold on average, which passed. Its 12 other rates are off twentyfold, and their changes between like cases by 106%, which missed. The worst are its only two of transition metals: Ti(NMe2)4 with NH3 is ten million times too slow, for no known reason, and Fe(CO)4 with H2, which changes spin, 20,000 times too fast. Its 20 activation energies are off by 7 kJ/mol (42%), which missed. In that order CCSD(T), which lacks that Ti case, is off by 6%, 16%, elevenfold, eightfold and 21%. Four more cases have no calculated rate. Nearly all the rates are of silanes and germanes, and none is of Mo, W, Ru, Rh or Ir, nor of an exchange between centres, a silylation, an addition to an oxo or a transfer of O."], "members": [{"member": "AlF3 + N2H4 → Al(NH2NH)F2 + HF", "note": "Its own record has doubts.", "ωB97M-V": 64.0, "PW6B95-D3(BJ)": 62.7, "PBE0-D3(BJ)": 61.4, "r²SCAN-D4": 62.7}, {"member": "GaF3 + N2H4 → Ga(NH2NH)F2 + HF", "note": "Its own record has doubts.", "ωB97M-V": 30.0, "PW6B95-D3(BJ)": 30.1, "PBE0-D3(BJ)": 26.4, "r²SCAN-D4": 31.2}, {"member": "HfF4 + N2H4 → Hf(NH2NH)F3 + HF", "note": "Its own record has doubts.", "ωB97M-V": 58.2, "PW6B95-D3(BJ)": 57.7, "PBE0-D3(BJ)": 57.4, "r²SCAN-D4": 63.1}, {"member": "InF3 + N2H4 → In(NH2NH)F2 + HF", "note": "Its own record has doubts.", "ωB97M-V": 30.4, "PW6B95-D3(BJ)": 30.5, "PBE0-D3(BJ)": 26.9, "r²SCAN-D4": 34.2}, {"member": "IrF6 + N2H4 → Ir(NH2NH)F5 + HF (IrF6 as a quartet)", "note": "Its own record has doubts.", "ωB97M-V": -240.8, "PW6B95-D3(BJ)": -235.8, "PBE0-D3(BJ)": -225.5, "r²SCAN-D4": -186.8}, {"member": "MoF5 + N2H4 → Mo(NH2NH)F4 + HF", "note": "Its own record has doubts.", "ωB97M-V": -42.5, "PW6B95-D3(BJ)": -46.9, "PBE0-D3(BJ)": -46.6, "r²SCAN-D4": -39.1}, {"member": "MoF6 + N2H4 → Mo(NH2NH)F5 + HF", "ωB97M-V": -34.9, "PW6B95-D3(BJ)": -40.7, "PBE0-D3(BJ)": -35.3, "r²SCAN-D4": -21.0}, {"member": "MoO2F2 + N2H4 → MoO2(NH2NH)F + HF", "ωB97M-V": 17.8, "PW6B95-D3(BJ)": 13.3, "PBE0-D3(BJ)": 11.7, "r²SCAN-D4": 19.3}, {"member": "MoOF4 + N2H4 → MoO(NH2NH)F3 + HF", "ωB97M-V": -6.3, "PW6B95-D3(BJ)": -15.9, "PBE0-D3(BJ)": -14.6, "r²SCAN-D4": -3.7}, {"member": "NbF5 + N2H4 → Nb(NH2NH)F4 + HF", "note": "Its own record has doubts.", "ωB97M-V": 19.6, "PW6B95-D3(BJ)": 10.9, "PBE0-D3(BJ)": 12.3, "r²SCAN-D4": 20.3}, {"member": "PtF6 + N2H4 → Pt(NH2NH)F5 + HF (PtF6 as a triplet) (Pt(NH2NH)F5 as a triplet)", "note": "Its own record has doubts.", "ωB97M-V": -349.9, "PW6B95-D3(BJ)": -331.1, "PBE0-D3(BJ)": -325.1, "r²SCAN-D4": -275.1}, {"member": "ReF6 + N2H4 → Re(NH2NH)F5 + HF", "note": "Its own record has doubts.", "ωB97M-V": -91.5, "PW6B95-D3(BJ)": -95.6, "PBE0-D3(BJ)": -96.4, "r²SCAN-D4": -79.3}, {"member": "RuF5 + N2H4 → Ru(NH2NH)F4 + HF (RuF5 as a quartet)", "note": "Its own record has doubts.", "ωB97M-V": -196.3, "PW6B95-D3(BJ)": -195.3, "PBE0-D3(BJ)": -185.1, "r²SCAN-D4": -150.5}, {"member": "RuOF4 + N2H4 → RuO(NH2NH)F3 + HF", "note": "Its own record has doubts.", "ωB97M-V": -124.8, "PW6B95-D3(BJ)": -142.3, "PBE0-D3(BJ)": -143.7, "r²SCAN-D4": -139.2}, {"member": "SiF4 + N2H4 → SiF3NHNH2 + HF", "ωB97M-V": 66.7, "PW6B95-D3(BJ)": 68.4, "PBE0-D3(BJ)": 63.5, "r²SCAN-D4": 72.2}, {"member": "TaF5 + N2H4 → Ta(NH2NH)F4 + HF", "note": "Its own record has doubts.", "ωB97M-V": 29.1, "PW6B95-D3(BJ)": 22.0, "PBE0-D3(BJ)": 23.2, "r²SCAN-D4": 31.0}, {"member": "TiF4 + N2H4 → Ti(NH2NH)F3 + HF", "ωB97M-V": 46.7, "PW6B95-D3(BJ)": 42.1, "PBE0-D3(BJ)": 43.5, "r²SCAN-D4": 49.8}, {"member": "WF6 + N2H4 → W(NH2NH)F5 + HF", "ωB97M-V": 10.3, "PW6B95-D3(BJ)": 2.9, "PBE0-D3(BJ)": 4.9, "r²SCAN-D4": 15.5}, {"member": "WOF4 + N2H4 → WO(NH2NH)F3 + HF", "ωB97M-V": 15.8, "PW6B95-D3(BJ)": 10.7, "PBE0-D3(BJ)": 11.4, "r²SCAN-D4": 21.3}, {"member": "ZrF4 + N2H4 → Zr(NH2NH)F3 + HF", "ωB97M-V": 58.9, "PW6B95-D3(BJ)": 57.6, "PBE0-D3(BJ)": 57.1, "r²SCAN-D4": 63.2}], "agreement": {"margin": 4.0, "all methods": {"on_each_member's_sign": {"agree": 18, "disagree": 0, "too_close_to_tell": 2}, "on_each_pair's_order": {"agree": 179, "disagree": 0, "too_close_to_tell": 11}}, "PW6B95-D3(BJ) against ωB97M-V": {"on_each_member's_sign": {"agree": 19, "disagree": 0, "too_close_to_tell": 1}, "on_each_pair's_order": {"agree": 182, "disagree": 0, "too_close_to_tell": 8}, "mean_difference": -2.76, "mean_absolute_difference_as_percent_of_the_mean_size": 7.1, "mean_absolute_difference_in_changes_between_members_as_percent_of_their_mean_size": 6.3}, "PBE0-D3(BJ) against ωB97M-V": {"on_each_member's_sign": {"agree": 20, "disagree": 0}, "on_each_pair's_order": {"agree": 181, "disagree": 0, "too_close_to_tell": 9}, "mean_difference": -1.66, "mean_absolute_difference_as_percent_of_the_mean_size": 8.8, "mean_absolute_difference_in_changes_between_members_as_percent_of_their_mean_size": 7.7}, "r²SCAN-D4 against ωB97M-V": {"on_each_member's_sign": {"agree": 19, "disagree": 0, "too_close_to_tell": 1}, "on_each_pair's_order": {"agree": 179, "disagree": 0, "too_close_to_tell": 11}, "mean_difference": 11.4, "mean_absolute_difference_as_percent_of_the_mean_size": 16.9, "mean_absolute_difference_in_changes_between_members_as_percent_of_their_mean_size": 16.5}}}, {"quantity": "the enthalpy of the fastest path's highest saddle over the free reactants at 298 K, in kJ/mol", "methods_and_checks": ["Single points in def2-TZVPD in PySCF, on ωB97X-D3(BJ) structures (or in a few cases ωB97X-V's) that the learned potential OrbMol-v2 proposed, with harmonic thermal terms. Each is one reaction of free molecules in the gas, which was listed by rule, and the pair may react faster in another way. Against measurements on small molecules, ωB97M-V missed three of our five marks. Its reaction enthalpies are off by 7 kJ/mol on average (8%) in 27 cases with no transition metal, which passed, and by 20 (24%) in 14 with one, which missed. Its 16 rates of abstraction are off threefold on average, which passed. Its 12 other rates are off twentyfold, and their changes between like cases by 106%, which missed. The worst are its only two of transition metals: Ti(NMe2)4 with NH3 is ten million times too slow, for no known reason, and Fe(CO)4 with H2, which changes spin, 20,000 times too fast. Its 20 activation energies are off by 7 kJ/mol (42%), which missed. In that order CCSD(T), which lacks that Ti case, is off by 6%, 16%, elevenfold, eightfold and 21%. Four more cases have no calculated rate. Nearly all the rates are of silanes and germanes, and none is of Mo, W, Ru, Rh or Ir, nor of an exchange between centres, a silylation, an addition to an oxo or a transfer of O."], "members": [{"member": "IrF6 + N2H4 → Ir(NH2NH)F5 + HF (IrF6 as a quartet)", "note": "Its own record has doubts.", "ωB97M-V": -111.2, "PW6B95-D3(BJ)": -112.3, "PBE0-D3(BJ)": -95.1, "r²SCAN-D4": -72.8}, {"member": "MoF5 + N2H4 → Mo(NH2NH)F4 + HF", "note": "Its own record has doubts.", "ωB97M-V": -43.1, "PW6B95-D3(BJ)": -46.0, "PBE0-D3(BJ)": -50.4, "r²SCAN-D4": -59.3}, {"member": "MoF6 + N2H4 → Mo(NH2NH)F5 + HF", "ωB97M-V": 29.1, "PW6B95-D3(BJ)": 18.8, "PBE0-D3(BJ)": 19.4, "r²SCAN-D4": 12.9}, {"member": "MoO2F2 + N2H4 → MoO2(NH2NH)F + HF", "ωB97M-V": 6.3, "PW6B95-D3(BJ)": 7.4, "PBE0-D3(BJ)": 0.9, "r²SCAN-D4": -4.8}, {"member": "MoOF4 + N2H4 → MoO(NH2NH)F3 + HF", "ωB97M-V": -6.0, "PW6B95-D3(BJ)": -10.2, "PBE0-D3(BJ)": -12.8, "r²SCAN-D4": -19.4}, {"member": "NbF5 + N2H4 → Nb(NH2NH)F4 + HF", "note": "Its own record has doubts.", "ωB97M-V": 11.4, "PW6B95-D3(BJ)": 6.3, "PBE0-D3(BJ)": 5.6, "r²SCAN-D4": -0.2}, {"member": "PtF6 + N2H4 → Pt(NH2NH)F5 + HF (PtF6 as a triplet) (Pt(NH2NH)F5 as a triplet)", "note": "Its own record has doubts.", "ωB97M-V": -201.2, "PW6B95-D3(BJ)": -191.2, "PBE0-D3(BJ)": -180.1, "r²SCAN-D4": -151.9}, {"member": "ReF6 + N2H4 → Re(NH2NH)F5 + HF", "note": "Its own record has doubts.", "ωB97M-V": 8.8, "PW6B95-D3(BJ)": 2.7, "PBE0-D3(BJ)": 3.9, "r²SCAN-D4": 0.4}, {"member": "RuF5 + N2H4 → Ru(NH2NH)F4 + HF (RuF5 as a quartet)", "note": "Its own record has doubts.", "ωB97M-V": -119.3, "PW6B95-D3(BJ)": -107.4, "PBE0-D3(BJ)": -100.1, "r²SCAN-D4": -66.8}, {"member": "RuOF4 + N2H4 → RuO(NH2NH)F3 + HF", "note": "Its own record has doubts.", "ωB97M-V": -64.9, "PW6B95-D3(BJ)": -70.8, "PBE0-D3(BJ)": -78.1, "r²SCAN-D4": -93.6}, {"member": "SiF4 + N2H4 → SiF3NHNH2 + HF", "ωB97M-V": 98.1, "PW6B95-D3(BJ)": 101.8, "PBE0-D3(BJ)": 91.1, "r²SCAN-D4": 88.4}, {"member": "TaF5 + N2H4 → Ta(NH2NH)F4 + HF", "note": "Its own record has doubts.", "ωB97M-V": 13.0, "PW6B95-D3(BJ)": 12.5, "PBE0-D3(BJ)": 8.8, "r²SCAN-D4": 1.1}, {"member": "TiF4 + N2H4 → Ti(NH2NH)F3 + HF", "ωB97M-V": 31.9, "PW6B95-D3(BJ)": 31.9, "PBE0-D3(BJ)": 28.5, "r²SCAN-D4": 22.2}, {"member": "WF6 + N2H4 → W(NH2NH)F5 + HF", "ωB97M-V": 72.8, "PW6B95-D3(BJ)": 67.5, "PBE0-D3(BJ)": 65.0, "r²SCAN-D4": 58.7}, {"member": "WOF4 + N2H4 → WO(NH2NH)F3 + HF", "ωB97M-V": 3.6, "PW6B95-D3(BJ)": 1.2, "PBE0-D3(BJ)": -2.8, "r²SCAN-D4": -7.6}, {"member": "ZrF4 + N2H4 → Zr(NH2NH)F3 + HF", "ωB97M-V": 33.0, "PW6B95-D3(BJ)": 34.5, "PBE0-D3(BJ)": 27.7, "r²SCAN-D4": 29.7}], "agreement": {"margin": 4.0, "all methods": {"on_each_member's_sign": {"agree": 11, "disagree": 1, "too_close_to_tell": 4}, "on_each_pair's_order": {"agree": 107, "disagree": 4, "too_close_to_tell": 9}}, "PW6B95-D3(BJ) against ωB97M-V": {"on_each_member's_sign": {"agree": 14, "disagree": 0, "too_close_to_tell": 2}, "on_each_pair's_order": {"agree": 110, "disagree": 1, "too_close_to_tell": 9}, "mean_difference": -0.975, "mean_absolute_difference_as_percent_of_the_mean_size": 8.4, "mean_absolute_difference_in_changes_between_members_as_percent_of_their_mean_size": 7.8}, "PBE0-D3(BJ) against ωB97M-V": {"on_each_member's_sign": {"agree": 13, "disagree": 0, "too_close_to_tell": 3}, "on_each_pair's_order": {"agree": 113, "disagree": 0, "too_close_to_tell": 7}, "mean_difference": -1.92, "mean_absolute_difference_as_percent_of_the_mean_size": 16.8, "mean_absolute_difference_in_changes_between_members_as_percent_of_their_mean_size": 12.1}, "r²SCAN-D4 against ωB97M-V": {"on_each_member's_sign": {"agree": 11, "disagree": 1, "too_close_to_tell": 4}, "on_each_pair's_order": {"agree": 109, "disagree": 3, "too_close_to_tell": 8}, "mean_difference": -1.58, "mean_absolute_difference_as_percent_of_the_mean_size": 35.8, "mean_absolute_difference_in_changes_between_members_as_percent_of_their_mean_size": 28.0}}}]}